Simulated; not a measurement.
{"reaction": "Rh(C2H4)2(acac) + HCl → RhH(C2H4)2(acac)Cl", "what": "Oxidative addition in the gas: the metal inserts into the Cl–H bond of HCl.", "abbreviations": {"acac": "acetylacetonate, C5H7O2"}, "about": "One reaction of two uncharged molecules in the gas. The first is a precursor for atomic layer or chemical vapour deposition, a fragment of one or the product of its earlier exchanges, and the other a co-reactant, etchant, by-product or radical that it may meet. Such reactions run where doses overlap, and are only analogues of those on a surface. The reaction was listed by rule, so the same pair may react faster in another way, and its molecules may never have been made. Each is taken as a monomer, though some, such as BH3 and many of Al's, dimerise. Formulas show which atoms are joined, and no multiple bonds.", "method": {"program": "PySCF 2.15.1, in Gaussian basis sets with density fitting. Elements beyond Kr have scalar-relativistic core potentials, and lighter ones no relativity.", "search": "The learned potential OrbMol-v2 searched each molecule's shapes, conformers and spins. It sought the path from random guesses with the bonds half made, and by drawing the free molecules together, and followed each saddle down on both sides. Isomers of one complex are taken to interconvert freely.", "structures": "The lowest few forms of each molecule and the lowest path's saddles were relaxed in ωB97X-D3(BJ), in def2-TZVP with def2-SVP on C and H. So were that path's intermediates, and the reactants' complex and the deepest one where the potential binds them by over 34 kJ/mol, in one whole spin. That functional also gave the harmonic vibrations (by finite differences), the dipoles, the Mayer bond orders and the Hirshfeld charges, whose free atoms are spherical, spin-restricted Hartree–Fock ones.", "energies": "Single points on those structures in def2-TZVPD, with no counterpoise correction. ωB97M-V is the main method, and each molecule has the spin that is lowest in it. Open shells are unrestricted, and so is a singlet saddle, pair's complex or molecule with a partly filled d shell, where ωB97X-D3(BJ) finds that lower. Those states were tested for stability only in that functional, from which the others start. The d⁰ molecules of Cr, Ru and Os were tested too, unless a doubt says otherwise, but are taken as open shells only where all four functionals prefer that by 8 kJ/mol or more, since exact exchange favours it. Other singlet molecules are restricted and untested. r²SCAN has no exact exchange, and usually puts barriers too low. Spin–orbit coupling is left out, but for the levels of free O, OH and halogen atoms, which are from separate first-order PBE0 runs in our DFT code.", "thermal_terms": "Ideal gases at 1 bar, of rigid rotors with unscaled harmonic vibrations, each in one conformer. The entropy of modes under about 100 cm⁻¹ is damped by Grimme's formula. All the methods share these terms.", "rates": "Transition-state theory from the free reactants over each saddle, with Eckart's tunnelling. That is in series with their meeting, as hard spheres 5 Å across, and with the products' parting, by detailed balance with such a meeting (or for a single product, with its falling apart at kT/h). They're forward rates, in the limit of high pressure, with any complex in a steady state. An error of 10 kJ/mol changes one eightfold at 300 °C. The shared entropies' error can be tenfold too, and isn't in the spread."}, "known_errors": ["Against measurements on small molecules, ωB97M-V missed three of our five marks. Its reaction enthalpies are off by 7 kJ/mol on average (8%) in 27 cases with no transition metal, which passed, and by 20 (24%) in 14 with one, which missed. Its 16 rates of abstraction are off threefold on average, which passed. Its 12 other rates are off twentyfold, and their changes between like cases by 106%, which missed. The worst are its only two of transition metals: Ti(NMe2)4 with NH3 is ten million times too slow, for no known reason, and Fe(CO)4 with H2, which changes spin, 20,000 times too fast. Its 20 activation energies are off by 7 kJ/mol (42%), which missed. In that order CCSD(T), which lacks that Ti case, is off by 6%, 16%, elevenfold, eightfold and 21%. Four more cases have no calculated rate. Nearly all the rates are of silanes and germanes, and none is of Mo, W, Ru, Rh or Ir, nor of an exchange between centres, a silylation, an addition to an oxo or a transfer of O.", "In 47 random cases with a rate, most of them small, a separate search from other random starts gave one over ten times higher in 1 (2%), by 300,000 times, and over ten times lower in 2.", "DFT refines only the potential's lowest saddle for a stage, unless that fails. "], "molecules": {"Rh(C2H4)2(acac)": {"spin": "singlet", "charges_e": ["Rh +0.36"], "dipole_D": 1.29, "symmetry_number": 2}, "HCl": {"spin": "singlet", "reacting_bonds": ["Cl–H 1.28 Å, order 0.99"], "charges_e": ["Cl -0.13"], "dipole_D": 1.26, "symmetry_number": 1}, "RhH(C2H4)2(acac)Cl": {"spin": "singlet", "reacting_bonds": ["Rh–Cl 2.31 Å, order 0.91", "Rh–H 1.54 Å, order 0.76"], "charges_e": ["Rh +0.42"], "dipole_D": 5.26, "symmetry_number": 1}}, "the_parted_bond_in_the_product": "Cl–H 2.73 Å, order 0.00", "reaction_enthalpy_at_298_K_kJ_mol": {"ωB97M-V": -10.6, "PW6B95-D3(BJ)": 1.1, "PBE0-D3(BJ)": -1.2, "r²SCAN-D4": -13.9, "range": "15.0 kJ/mol, of values near zero", "signs": "too near zero to tell"}, "of_which_zero_point_kJ_mol": 8.1, "reaction_entropy_at_298_K_J_mol_K": -135.9, "ωB97M-V_reaction_free_energy_at_1_bar_kJ_mol": {"100 °C": 40.4, "200 °C": 54.1, "300 °C": 67.8, "400 °C": 81.4}, "paths": [{"whole_spin": "singlet", "tries": 200, "path": "The lowest found. A lower one may exist.", "stages": [{"saddle_between": "the reactants' complex and the product, by descents on the potential, whose saddle is like this one", "imaginary_mode_cm-1": "670i", "enthalpy_over_the_free_reactants_at_298_K_kJ_mol": {"ωB97M-V": 62.9, "PW6B95-D3(BJ)": 64.0, "PBE0-D3(BJ)": 53.8, "r²SCAN-D4": 30.6, "range": "33.4 kJ/mol, 63% of their mean size", "signs": "agree"}, "of_which_zero_point_kJ_mol": 3.1, "entropy_at_298_K_J_mol_K": -138.5, "parting": ["Cl–H 1.67 Å, order 0.39"], "forming": ["Rh–Cl 2.47 Å, order 0.58", "Rh–H 1.59 Å, order 0.54"], "charge_on_the_first_reactants_atoms_e": 0.2, "structure_Å": "Rh 0.00 0.00 0.00; C -0.28 -1.86 -1.17; H 0.64 -2.01 -1.73; H -1.20 -1.78 -1.76; C -0.34 -2.14 0.18; H -1.29 -2.25 0.70; H 0.55 -2.48 0.72; C -2.02 0.46 -0.16; H -2.25 1.24 0.58; H -2.66 -0.43 -0.12; C -1.38 0.82 -1.37; H -1.08 1.86 -1.53; H -1.54 0.23 -2.28; C 0.92 -0.07 4.35; H 1.61 -0.93 4.31; H 1.33 0.70 5.03; H -0.04 -0.43 4.75; C 0.71 0.45 2.95; O 0.19 -0.38 2.15; C 1.09 1.78 2.64; H 1.54 2.36 3.45; C 0.86 2.44 1.44; C 1.23 3.90 1.31; H 0.36 4.47 0.95; H 2.02 4.00 0.56; H 1.58 4.33 2.26; O 0.34 1.96 0.37; Cl 2.42 -0.26 -0.42; H 1.01 0.18 -1.21"}]}], "rates": {"°C": [100, 200, 300, 400], "log10_rate_constant_cm3_per_molecule_and_s": {"ωB97M-V": [-22.3, -20.4, -19.0, -18.1], "PW6B95-D3(BJ)": [-22.5, -20.5, -19.1, -18.2], "PBE0-D3(BJ)": [-21.1, -19.3, -18.2, -17.4], "r²SCAN-D4": [-17.8, -16.8, -16.1, -15.6], "range": [4.7, 3.7, 3.0, 2.6]}, "ωB97M-V_log10_chance_per_collision": [-12.9, -11.0, -9.7, -8.8], "ωB97M-V_limited_at_300_°C_by": "a saddle", "ωB97M-V_tunnelling_factor_at_the_highest_saddle": [1.4, 1.2, 1.1, 1.1]}, "doubts": ["A single product has to lose its energy in collisions, so at a reactor's low pressure the rate can be far lower, or the product may fall apart in another way."], "run_times": ["search over shapes, conformers and spins, with the learned potential OrbMol-v2, 2 runs (27 to 29 atoms): 146 to 207 s each on 16 vCPUs (AMD EPYC).", "ωB97X-D3(BJ) relaxations and vibrations, and single points in four functionals, in PySCF, 2 runs (27 to 29 atoms): 2,553 to 4,224 s each on 16 vCPUs (AMD EPYC, Intel Xeon).", "search over shapes, conformers and spins, with the learned potential OrbMol-v2 (2 atoms): 10 s on 4 vCPUs (AMD EPYC).", "ωB97X-D3(BJ) relaxations and vibrations, and single points in four functionals, in PySCF (2 atoms): 8 s on 4 vCPUs (AMD EPYC).", "search for a reaction's path, with the learned potential OrbMol-v2, 2 runs (29 atoms): 972 to 1,585 s each on 16 vCPUs (AMD EPYC, Intel Xeon).", "ωB97X-D3(BJ) saddle search and vibrations, and single points in four functionals, in PySCF (29 atoms): 2,825 s on 16 vCPUs (AMD EPYC)."]}